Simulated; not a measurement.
{"subject": "Segregation of Si to the Σ5 (210)[001] symmetric tilt boundary of Ir (fcc)", "series": ["Guests at the Σ5 (210)[001] symmetric tilt boundary of Ir (fcc), in which the guest changes", "Si at the grain boundaries of Ir (fcc), in which the boundary changes", "Si at the Σ5 (210)[001] symmetric tilt boundary of fcc metals, in which the host changes"], "method": "Plane-wave PAW r²SCAN, at a cutoff of 570 eV, with no spin–orbit coupling, zero-point energy or entropy. The periodic cell has 150 sites and one guest for every 0.83 nm² of the boundary, 8.6 Å from its images. Its size is fixed, and its second boundary, whose atoms are held, is 13.3 Å away. The learned potential PET-MAD proposed forms at the boundary from 62 starts. r²SCAN relaxed 8 of those forms, mostly the likeliest to be lowest. The perfect crystal, in a cell of 108 sites, was searched likewise. The starts had the guest both on sites and in holes, and an atom that it replaces goes to the perfect crystal. The boundary has more symmetry than the whole cell, so some of the forms that were relaxed may be near copies. Only the lowest of any that match is listed. A guest beside a vacancy wasn't tried, and a large one may lie lower there. Relaxations ran to 0.015 eV/Å, looser than the program's default, on 5 k-points with a Gaussian smearing of 0.25 eV. Each energy is a single point on 25 k-points, at a smearing of 0.15 eV, with a search for lower electronic states, extrapolated to no smearing. In those the program solves a few k-points and interpolates to the rest, which isn't its default, and the search's trials take a coarser mesh. The other cells' meshes are about as dense. The other methods are such single points on r²SCAN's lowest structures, scaled to their own volume of Ir: PBEsol (330 eV, lengths × 0.9959) and RPBE (330 eV, lengths × 1.011). Neighbours are an element's atoms up to 1.25 times as far as its nearest. A segregation energy is a form's energy less that of the guest's lowest form in the perfect crystal, so a negative one means that the boundary binds it. Whether the guest would dissolve or precipitate isn't tested.", "known_errors": "In our tests on 14 cases in metals, twice the area moved the lowest segregation energy by 0.04 eV on average (6% of the mean size, and at most 0.20 eV), and the change in the work of separation by 0.05 eV on average (5% of the mean size, and at most 0.39 eV). Harder searches on other potentials found a form over 0.05 eV lower, in the bulk or at the boundary, in none of 40 random cases, and on the faces in 1 of 40.", "lab_check": "This sort missed its lab check, of segregation energies in metals. Differences between guests' enthalpies in one metal were off by 0.43 eV, or 139% of their measured size. The median of three of our higher-energy boundaries stood for a polycrystal. Ours is the lowest site's energy at 0 K, while a measurement is made hot, and averages over many sites.", "clean_boundary": {"method": "r²SCAN", "crystal": "fcc", "sigma": 5, "disorientation_deg": 36.87, "energy_J_m2": 1.634, "excess_volume_A": 0.4, "work_of_separation_J_m2": 5.07, "roomiest_hole_radius_A": 2.25, "roomiest_hole_radius_in_the_bulk_A": 1.92, "repeat_in_coincidence_cells": 1, "found_by": "A search of 5,099 trials on interatomic potentials, ranked by the learned PET-MAD, varied the grains' slide, the boundary's number of atoms and its repeat, at the crystal's composition. r²SCAN relaxed the lowest candidates, and this is the lowest of those that ended soundly, or the simplest that ties with it."}, "in_the_perfect_crystal": [{"form": "in place of Ir", "r²SCAN": {"site_without_the_guest": {"neighbours": "12 Ir at a mean 2.72 Å", "Voronoi_volume_A3": 14.2}, "guest_to_neighbours_A": {"Ir": [2.7, 2.7, 2.7, 2.7, 2.7, 2.7, 2.7, 2.7, 2.7, 2.7, 2.7, 2.7]}, "guest_Voronoi_volume_A3": 13.9, "largest_move_of_the_host_A": 0.02, "guest_Bader_charge_e": 1.0}}], "at_the_boundary": [{"form": "in place of Ir, 1.2 Å from the plane", "r²SCAN": {"site_without_the_guest": {"neighbours": "10 Ir at a mean 2.69 Å", "Voronoi_volume_A3": 15.0}, "guest_to_neighbours_A": {"Ir": [2.33, 2.49, 2.51, 2.51, 2.61, 2.61, 2.72, 2.74]}, "guest_Voronoi_volume_A3": 14.3, "largest_move_of_the_host_A": 0.18, "guest_Bader_charge_e": 1.39, "segregation_energy_eV": -1.28}}, {"form": "interstitial, on the plane", "r²SCAN": {"nearest_site_of_the_clean_cell_A": 2.17, "guest_to_neighbours_A": {"Ir": [2.28, 2.28, 2.43, 2.45, 2.45, 2.45, 2.45, 2.78, 2.78]}, "guest_Voronoi_volume_A3": 11.9, "largest_move_of_the_host_A": 0.12, "guest_Bader_charge_e": 1.78, "segregation_energy_eV": -0.82}}, {"form": "in place of Ir, 0.7 Å from the plane", "r²SCAN": {"site_without_the_guest": {"neighbours": "11 Ir at a mean 2.74 Å", "Voronoi_volume_A3": 15.5}, "guest_off_that_site_A": 1.17, "guest_to_neighbours_A": {"Ir": [2.4, 2.4, 2.49, 2.49, 2.53, 2.54]}, "guest_Voronoi_volume_A3": 15.5, "largest_move_of_the_host_A": 0.23, "guest_Bader_charge_e": 1.35, "segregation_energy_eV": -0.32}}, {"form": "in place of Ir, 2.8 Å from the plane", "r²SCAN": {"site_without_the_guest": {"neighbours": "12 Ir at a mean 2.73 Å", "Voronoi_volume_A3": 14.3}, "guest_to_neighbours_A": {"Ir": [2.49, 2.49, 2.57, 2.68, 2.68, 2.71, 2.71, 2.71, 2.8, 2.8, 2.83, 2.97]}, "guest_Voronoi_volume_A3": 13.8, "largest_move_of_the_host_A": 0.15, "guest_Bader_charge_e": 1.18, "segregation_energy_eV": -0.32}}, {"form": "in place of Ir, 3.6 Å from the plane (the tightest site)", "r²SCAN": {"site_without_the_guest": {"neighbours": "12 Ir at a mean 2.72 Å", "Voronoi_volume_A3": 14.2}, "guest_to_neighbours_A": {"Ir": [2.61, 2.61, 2.62, 2.63, 2.65, 2.66, 2.66, 2.77, 2.79, 2.79, 2.8, 2.8]}, "guest_Voronoi_volume_A3": 13.8, "largest_move_of_the_host_A": 0.09, "guest_Bader_charge_e": 1.01, "segregation_energy_eV": -0.07}}, {"form": "in place of Ir, on the plane (the roomiest site)", "r²SCAN": {"site_without_the_guest": {"neighbours": "12 Ir at a mean 2.85 Å", "Voronoi_volume_A3": 16.9}, "guest_off_that_site_A": 0.4, "guest_to_neighbours_A": {"Ir": [2.51, 2.51, 2.66, 2.66, 2.68, 2.68, 3.05, 3.09, 3.13]}, "guest_Voronoi_volume_A3": 16.5, "largest_move_of_the_host_A": 0.04, "guest_Bader_charge_e": 0.88, "segregation_energy_eV": 0.28}}], "lowest_form": {"segregation_energy_eV": {"r²SCAN": -1.28, "PBEsol": -1.28, "RPBE": -1.21}, "agreement": "The methods agree on the sign. In r²SCAN, PBEsol and RPBE the boundary binds the guest. They span 0.07 eV, or 5% of the largest."}, "cohesion": {"method": "The cell is parted at the weakest cut that was found for the clean boundary (others may be as weak) by 13 Å of vacuum, with a dipole correction, and relaxed. The change in the work of separation is the guest's energy on the faces less that in its lowest form at the boundary (Rice and Wang's measure), so a positive one strengthens it and a negative one embrittles it. This is ideal brittle parting, with no plasticity, and it matters only as far as the guest gathers there. r²SCAN relaxed 2 of the potential's forms on the faces. Some places that would also draw an added Ir atom out of the perfect crystal aren't counted for an added guest.", "lab_check": "This sort passed its lab check, of the sign of a guest's effect on cohesion in metals. Most of those measurements are loose, and the size of the change is unchecked.", "doubts": ["Some of these results are doubtful; see the notes after them."], "with_the_guest_in_its_lowest_form_on_or_just_under_either_face": {"form": "in place of Ir, 0.2 Å beneath the outermost plane of a face", "r²SCAN": {"site_without_the_guest": {"neighbours": "6 Ir at a mean 2.61 Å"}, "guest_to_neighbours_A": {"Ir": [2.43, 2.52, 2.52, 2.54, 2.61, 2.61]}, "largest_move_of_the_host_A": 0.06, "guest_Bader_charge_e": 0.77, "change_in_work_function_eV": -0.04, "segregation_energy_eV": -1.97}, "change_in_work_of_separation_eV_per_guest": {"r²SCAN": -0.69, "PBEsol": -0.72, "RPBE": -0.56}, "at_this_coverage": {"r²SCAN": {"J_m2": -0.13, "percent_of_the_clean_work": -2.6}}, "agreement": "The methods agree on the sign. In r²SCAN, PBEsol and RPBE it lowers the work of separation of the boundary. They span 0.16 eV, or 22% of the largest."}, "with_the_guest_left_where_that_cut_finds_it": "the same form", "notes_on_the_results": {"doubts": ["Relaxed again without the guest, the host of the lowest form on the faces ends in another form, 0.36 eV below the clean parted cell in r²SCAN. The guest's energies there count from that host. If it takes that form only once the guest has gone, they're too high by as much.", "So its faces are metastable, and the value of a guest that disturbs them is unsure by up to about 0.5 eV."]}}, "structure": {"about": "The lowest form at the boundary, relaxed in r²SCAN, in Å, from the guest outwards. The boundary is normal to z.", "cell": [[9.612, 4.299, 0.0], [0.0, 8.598, 0.0], [0.0, 0.0, 26.601]], "atoms": "Si 0.00 0.00 0.00; Ir 0.00 -0.18 2.32; Ir 0.00 0.82 -2.35; Ir 1.87 -0.93 -1.38; Ir -1.88 -0.93 -1.38; Ir 1.94 1.65 -0.56; Ir -1.94 1.65 -0.56; Ir 0.00 2.39 1.28; Ir 0.00 -2.68 -0.58; Ir -1.95 -1.90 1.33; Ir 1.95 -1.90 1.33; Ir 0.00 -1.78 -3.16; Ir 0.00 3.36 -1.47; Ir 3.85 -0.11 0.10; Ir -3.85 -0.11 0.10; Ir 1.92 1.60 3.13; Ir -1.92 1.60 3.13; Ir 0.00 -2.69 3.14; Ir 1.92 -0.07 -4.04; Ir -1.92 -0.07 -4.04; Ir -1.93 2.50 -3.18; Ir 1.93 2.51 -3.18; Ir 1.91 -0.98 4.02; Ir -1.91 -0.98 4.03; Ir 3.84 0.80 -2.37; Ir -3.84 0.80 -2.37; Ir -3.85 -0.15 2.50; Ir 3.85 -0.15 2.50; Ir 1.94 4.19 0.09; Ir -1.92 -3.48 -2.37; Ir -3.85 -2.65 -0.57; Ir 3.86 2.42 1.31; Ir -3.86 2.43 1.30; Ir -1.94 -4.40 0.09; Ir 0.00 0.76 4.92; Ir 1.93 4.14 2.49; Ir 0.00 1.65 -4.96; Ir 0.00 3.31 4.06; Ir -3.85 -1.79 -3.20; Ir 3.85 -1.79 -3.20; Ir 3.86 3.38 -1.50; Ir -1.92 -4.46 2.49; Ir -3.85 -2.69 3.16; Ir 0.00 -0.94 -5.73; Ir 0.00 4.23 -4.05; Ir 1.92 -2.65 -4.96; Ir -1.92 -2.65 -4.96; Ir 1.92 5.12 -2.37; Ir 0.00 -1.83 5.75; Ir -3.85 0.77 4.96; Ir 3.85 0.77 4.96; Ir -1.92 -3.53 4.96; Ir 3.85 1.65 -4.95; Ir -3.85 1.65 -4.95; Ir 3.85 3.32 4.07; Ir -1.92 2.46 5.76; Ir 1.92 2.46 5.76; Ir -3.86 -5.22 -1.50; Ir 1.92 -0.11 6.63; Ir -1.92 -0.11 6.63; Ir 1.92 3.36 -5.74; Ir -1.92 3.36 -5.74; Ir -1.93 0.77 -6.64; Ir 1.93 0.77 -6.64; Ir 3.84 -0.94 -5.74; Ir -3.84 -0.94 -5.74; Ir 3.84 4.23 -4.06; Ir -3.84 -4.36 -4.06; Ir 3.85 5.95 -0.57; Ir 3.84 -1.83 5.76; Ir -3.84 -1.83 5.76; Ir 1.92 5.06 4.96; Ir 0.00 -3.52 -6.64; Ir -3.85 -5.27 4.07; Ir 0.00 1.60 7.52; Ir 3.85 5.90 3.16; Ir 0.00 4.19 6.64; Ir 0.00 2.49 -7.51; Ir 1.92 -1.80 -7.52; Ir -1.92 -1.80 -7.52; Ir 1.92 -2.69 7.54; Ir -1.92 -2.69 7.54; Ir 0.00 -0.11 -8.33; Ir 0.00 -0.98 8.32; Ir -3.84 -3.53 -6.65; Ir 3.85 1.61 7.54; Ir -3.85 1.61 7.54; Ir 3.84 4.19 6.64; Ir 3.85 2.50 -7.52; Ir -3.85 2.50 -7.52; Ir -3.84 -4.41 6.64; Ir -1.92 3.31 8.32; Ir 1.92 3.31 8.32; Ir 3.85 -0.10 -8.33; Ir -3.85 -0.10 -8.33; Ir 3.84 5.07 -6.65; Ir -3.84 -0.98 8.32; Ir 3.84 -0.98 8.32; Ir 1.92 0.74 9.23; Ir -1.92 0.74 9.23; Ir 1.92 4.20 -8.33; Ir 1.92 1.63 -9.22; Ir -1.92 1.63 -9.22; Ir 0.00 -2.66 -9.23; Ir -1.92 -4.40 -8.33; Ir 0.00 -3.56 9.23; Ir -3.85 -2.66 -9.23; Ir -1.92 -0.95 -10.14; Ir 1.92 -0.95 -10.14; Ir 0.00 2.46 10.09; Ir -1.92 -1.84 10.10; Ir 1.92 -1.84 10.10; Ir -3.84 -3.56 9.23; Ir 0.00 3.35 -10.14; Ir 0.00 0.81 -10.80; Ir 0.00 -0.14 10.91; Ir 3.85 2.46 10.10; Ir -3.85 2.46 10.10; Ir 3.84 5.03 9.23; Ir 3.84 3.35 -10.14; Ir 3.84 0.81 -10.80; Ir -3.84 0.81 -10.80; Ir -1.92 -3.49 -10.80; Ir 3.85 -0.14 10.91; Ir -3.84 -0.14 10.91; Ir 3.84 5.93 -9.23; Ir 1.92 4.16 10.91; Ir -1.92 -4.44 10.91; Ir -3.84 -5.25 -10.14; Ir 1.92 1.61 11.81; Ir -1.92 1.61 11.81; Ir 1.92 5.11 -10.80; Ir 0.00 -2.69 11.81; Ir 0.00 -1.76 -12.00; Ir 1.92 2.54 -12.00; Ir -1.92 2.54 -12.00; Ir -3.84 -2.69 11.81; Ir 3.84 -1.76 -12.00; Ir -3.84 -1.76 -12.00; Ir -1.92 -0.97 12.72; Ir 1.92 -0.97 12.72; Ir 0.00 3.33 12.72; Ir 0.00 0.78 -13.21; Ir 3.84 3.33 12.72; Ir 3.84 5.91 11.81; Ir 3.84 0.78 -13.21; Ir -3.84 0.78 -13.21; Ir -1.92 -3.52 -13.21; Ir 1.92 5.08 -13.21; Ir -3.84 -5.27 12.72"}, "run_times": ["relaxations with the learned potential PET-MAD, which propose the guest's sites, 3 runs (108 to 150 atoms): 82 to 368 s each on 16 vCPUs (AMD EPYC).", "r²SCAN relaxation, 3 runs (108 to 109 atoms): 135 to 158 s each on 8 vCPUs (AMD EPYC).", "r²SCAN single point, with a search for lower electronic states, in the DFT code, 6 runs (108 to 151 atoms): 302 to 1,298 s each on 16 vCPUs (AMD EPYC).", "PBEsol stresses of the perfect crystal, for its lattice, in the DFT code (1 atoms): 5 s on 16 vCPUs (AMD EPYC).", "PBEsol single point, with a search for lower electronic states, in the DFT code, 2 runs (108 atoms): 121 to 139 s each on 8 vCPUs (AMD EPYC).", "RPBE stresses of the perfect crystal, for its lattice, in the DFT code (1 atoms): 5 s on 16 vCPUs (AMD EPYC).", "RPBE single point, with a search for lower electronic states, in the DFT code, 2 runs (108 atoms): 145 to 169 s each on 8 vCPUs (AMD EPYC).", "r²SCAN relaxation, 4 runs (150 atoms): 15 to 23 s each on one H200.", "r²SCAN relaxation, 9 runs (150 to 151 atoms): 236 to 446 s each on 16 vCPUs (AMD EPYC, Intel Xeon).", "r²SCAN single point, with a search for lower electronic states, in the DFT code, 5 runs (150 atoms): 66 to 75 s each on one H200.", "PBEsol single point, with a search for lower electronic states, in the DFT code, 3 runs (150 atoms): 517 to 561 s each on 16 vCPUs (AMD EPYC).", "RPBE single point, with a search for lower electronic states, in the DFT code, 3 runs (150 atoms): 440 to 690 s each on 16 vCPUs (AMD EPYC).", "r²SCAN relaxation, 2 runs (150 atoms): 22 to 28 s each on one H100.", "r²SCAN single point, with a search for lower electronic states, in the DFT code, 3 runs (150 atoms): 130 to 152 s each on one H100.", "r²SCAN single point, with a search for lower electronic states, in the DFT code (150 atoms): 1,751 s on 32 vCPUs (AMD EPYC).", "PBEsol single point, with a search for lower electronic states, in the DFT code (150 atoms): 30 s on one H200.", "PBEsol single point, with a search for lower electronic states, in the DFT code (150 atoms): 35 s on one H100.", "RPBE single point, with a search for lower electronic states, in the DFT code (150 atoms): 35 s on one H200.", "RPBE single point, with a search for lower electronic states, in the DFT code (150 atoms): 38 s on one H100."]}